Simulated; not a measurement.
{"formula": "K3TaPo4", "space_group": "I-43m", "property": "band gap", "method": {"name": "HSE06, without phonons or spin–orbit coupling, but for the values that name the coupling", "program": "dft", "known_error": "We have no test against measurement on compounds of Po or At, and in our tests on 56 of Tl, Pb or Bi, HSE06 without spin–orbit coupling missed the measured gap by 0.5 eV on average, and was usually too wide."}, "notes": ["The change that spin–orbit coupling makes to the gap is from HSE06 made self-consistent with it.", "In our tests on 16 gaps under 4 eV, HSE06 with the coupling was 0.2 eV narrower than measured on average, and it can be 1 eV narrower in an ionic crystal.", "The remaining notes are on the crystal's structure and ground state.", "One compound that might be among its lowest competing phases, Ta₂₁Po₁₃ (structure by analogy, space group P6mm, with 136 atoms in its primitive cell), went uncalculated, so the energy above the hull may be too low.", "Nearly all the compounds of Po from which the hull is built are copies of like elements' compounds, so a missing competing phase is likelier than usual.", "The ground state's two gaps alone don't show whether spin–orbit coupling has inverted the bands."], "structure": {"cell": {"a": 8.615}, "sites": [["K", "6b", 0, 0.5, 0.5], ["Ta", "2a", 0, 0, 0], ["Po", "8c", 0.1819, 0.1819, 0.1819]], "relaxed_in": "r²SCAN+rVV10", "starting_structure": "a guess, made by putting other elements into another crystal's structure, with its cell estimated from like compounds, by learned potentials and a fit to DFT's volumes"}, "values": {"band_gap_eV": 1.54, "gap_type": "direct", "valence_top_at": "H", "conduction_bottom_at": "H", "least_direct_gap_eV": 1.54, "band_gap_with_spin_orbit_eV": 1.02, "least_direct_gap_with_spin_orbit_eV": 1.02}, "ground_state": {"method": "r²SCAN+rVV10", "program": "dft", "energy_above_hull_meV_per_atom": 19, "band_gap_eV": 1.18, "band_gap_with_spin_orbit_eV": 0.71, "magnetic_order": "none"}, "run_times": {"this_property": ["HSE06 single point, 2 runs (8 atoms): 16 s (32 k-points) and 28 s (4×4×4 k-mesh) on 16 vCPUs (AMD EPYC).", "HSE06+SOC single point with band energies (8 atoms, 32 k-points, bands at 1 k-point): 3.9 min on 32 vCPUs (Intel Xeon).", "Together these used 2.3 vCPU-hours."]}}